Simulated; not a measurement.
{"formula": "TiSnF6", "space_group": "C2/c", "property": "Bader charges", "method": {"name": "r²SCAN, with Bader's analysis of the density", "program": "our DFT code", "known_error": "In our tests on over 100 crystals, our DFT code's and VASP's mean charges of an element differed by 0.01 e in the median, and by about 0.3 e at most, in perchlorates, where our DFT code's match a calculation with all the electrons."}, "notes": ["A Bader charge is not an oxidation state: in a salt it's usually smaller, and in an alloy it also counts how the atoms share the space.", "Our own script averages the atoms' charges, and gives any maximum of the density on a bond between two like atoms of a non-metal or metalloid to those atoms.", "The values leave out spin–orbit coupling.", "The remaining notes are on the crystal's structure and ground state.", "The gap of a halide in r²SCAN is typically 25 to 35% too narrow, by our tests."], "caution": "The crystal's structure or ground state is in some doubt; see the notes after the results.", "values": {"mean_charges_e": {"Ti": 2.54, "Sn": 1.71, "F": -0.71}, "mean_basin_volumes_Å3": {"Ti": 6.5, "Sn": 21.5, "F": 14.9}}, "structure": {"cell": {"a": 9.748, "b": 5.015, "c": 9.907, "beta": 103.46}, "sites": [["Ti", "4c", 0.25, 0.25, 0], ["Sn", "4e", 0, 0.2419, 0.25], ["F", "8f", 0.0925, 0.417, 0.8781], ["F", "8f", 0.1435, 0.0523, 0.4975], ["F", "8f", 0.1868, 0.3753, 0.1545]], "relaxed_in": "r²SCAN", "starting_structure": "a guess, made by putting other elements into another crystal's structure, and relaxing or resizing it with learned potentials"}, "ground_state": {"method": "r²SCAN", "program": "our DFT code", "energy_above_hull_meV_per_atom": 7, "magnetic_order": "none"}, "notes_on_the_results": {"notes": ["The remaining notes are on the crystal's structure and ground state.", "The crystal lies 7 meV per atom above another structure of this formula, one from our own calculations in space group P-1."]}, "run_times": {"this_property": ["Our DFT code, r²SCAN single point with Bader charges (16 atoms, 180 k-points): 9 s on 16 vCPUs (AMD EPYC)."]}}